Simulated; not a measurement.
{"formula": "ZrV2Mo", "space_group": "Immm", "property": "Bader charges", "method": {"name": "r²SCAN, with Bader's analysis of the density", "program": "our DFT code", "known_error": "In our tests on over 100 crystals, our DFT code's and VASP's mean charges of an element differed by 0.01 e in the median, and by about 0.3 e at most, in perchlorates, where our DFT code's match a calculation with all the electrons."}, "notes": ["A Bader charge is not an oxidation state: in a salt it's usually smaller, and in an alloy it also counts how the atoms share the space.", "Our own script averages the atoms' charges, and gives any maximum of the density on a bond between two like atoms of a non-metal or metalloid to those atoms.", "Electrons between the atoms, as in an electride, count as an atom's unless the density has a maximum there.", "The remaining notes are on the crystal's structure and ground state.", "r²SCAN can give a metal moments that are too large, or that the real one lacks, and can choose the wrong order."], "values": {"mean_charges_e": {"Zr": 0.97, "V": 0.16, "Mo": -1.29}, "mean_basin_volumes_Å3": {"Zr": 15.4, "V": 14.8, "Mo": 21.8}}, "structure": {"cell": {"a": 3.217, "b": 4.672, "c": 8.894}, "sites": [["Zr", "2a", 0, 0, 0], ["V", "4j", 0.5, 0, 0.272], ["Mo", "2c", 0.5, 0.5, 0]], "relaxed_in": "r²SCAN", "starting_structure": "a guess, made by putting other elements into a structure that a learned potential had relaxed, and scaling its cell"}, "ground_state": {"method": "r²SCAN", "program": "our DFT code", "energy_above_hull_meV_per_atom": 171, "magnetic_order": "antiferromagnetic"}, "run_times": {"this_property": ["Our DFT code, r²SCAN single point with Bader charges (8 atoms, 1,568 k-points, spin-polarised): 49 s on 16 vCPUs (AMD EPYC)."]}}